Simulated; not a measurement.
{"formula": "Sc3RuIn3Si2", "space_group": "P-62m", "property": "orbital make-up of the electronic states", "method": {"name": "r²SCAN, with Löwdin's projections of the states", "program": "our DFT code", "known_error": "In our tests on 61 crystals, our DFT code and VASP agreed within 0.05 eV on a centre and 1 point on a share nine times in ten, but another choice of orbitals often changes a share by 10 to 60% of itself, and typically moves a centre by 0.1 eV, or by 0.3 for an early metal's d and 0.7 for a metal's p."}, "notes": ["Our DFT code projects the states on free atoms' orbitals, made orthogonal by Löwdin's method, and our own script averages over energy, so counts and shares are approximate.", "A shell's centre is the mean energy of the middle 80% of its filled states, over all its element's atoms, and its marks are the means around their 10% and 90% points. Its count includes its share of the bonds, so a formally empty shell has one too.", "Energies are from the Fermi level, and states are counted down to −12 eV, or −17 for Sc 3d, In 5s, In 5p and Si 3p. A shell may have gaps between its marks, so its centre is a mean and needn't be a level. Weight in a distant band can pull a mark far out, and the centre too.", "Densities of states are of both spins, and are converged to about 5%, except beside narrow peaks and in dips. Those at the Fermi level are averaged over about 0.1 eV, so beside a steep edge they take in its tail.", "The rest of the states lies in shells that aren't named, such as most elements' outer s, or in no orbital, as between the atoms. Most metals' empty p shells aren't projected on, so their neighbours' counts and shares take in part of that weight.", "The d shell of Sc is wide enough to take in part of the neighbours' states, so its weight in the filled states and at the Fermi level can be too high.", "These states are calculated without spin–orbit coupling, which would split In 5p."], "values": {"filled_shells": {"Sc 3d": {"electrons_per_atom": 1.8, "centre_eV": -1.97, "lower_mark_eV": -5.8, "upper_mark_eV": -0.4}, "Ru 4d": {"electrons_per_atom": 7.6, "centre_eV": -1.77, "lower_mark_eV": -3.5, "upper_mark_eV": -0.7}, "In 5s": {"electrons_per_atom": 1.0, "centre_eV": -6.5, "lower_mark_eV": -9.6, "upper_mark_eV": -2.3}, "In 5p": {"electrons_per_atom": 2.3, "centre_eV": -3.57, "lower_mark_eV": -8.3, "upper_mark_eV": -0.8}, "Si 3p": {"electrons_per_atom": 3.2, "centre_eV": -3.07, "lower_mark_eV": -6.5, "upper_mark_eV": -1.1}}, "states_at_the_fermi_level_per_eV_per_atom": 0.31, "mean_states_per_eV_per_atom_in_ranges_from_the_fermi_level": {"−1.5 to 0 eV": 0.6, "−0.3 to 0 eV": 0.32, "0 to 0.3 eV": 0.28, "0 to 1.5 eV": 0.58}, "shares_at_the_fermi_level_percent": {"Sc 3d": 59, "In 5p": 15, "Ru 4d": 10, "Si 3p": 6, "In 5s": 2, "the rest": 7}, "states_at_the_fermi_level_per_eV_per_atom_of_its_element": {"Sc 3d": 0.55, "Ru 4d": 0.29, "In 5s": 0.021, "In 5p": 0.14, "Si 3p": 0.088}}, "structure": {"cell": {"a": 7.016, "c": 4.126}, "sites": [["Sc", "3f", 0.4055, 0, 0], ["Ru", "1a", 0, 0, 0], ["In", "3g", 0.7475, 0, 0.5], ["Si", "2d", "1/3", "2/3", 0.5]], "relaxed_in": "r²SCAN", "starting_structure": "a guess, made by putting other elements into a known structure and scaling its cell"}, "ground_state": {"method": "r²SCAN", "program": "our DFT code", "energy_above_hull_meV_per_atom": 153, "magnetic_order": "none"}, "notes_on_the_results": {"notes": ["Within 1.5 eV of the Fermi level the density of states, per eV and atom and averaged over about 0.1 eV, is highest (1.07) at +1.15 eV. It stays above half of that from +0.73 to +1.48 eV. Within 1.5 eV of the Fermi level it is lowest (0.26) at +0.20 eV."]}, "run_times": {"this_property": ["Our DFT code, r²SCAN single point with density of states (9 atoms, 324 k-points, 1,936-point k-mesh for the density of states): 30 s on 16 vCPUs (Intel Xeon)."]}}